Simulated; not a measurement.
{"formula": "EuLu2Po4", "space_group": "P2/m", "property": "orbital make-up of the electronic states", "method": {"name": "r²SCAN+rVV10, with Löwdin's projections of the states", "program": "our DFT code", "known_error": "In our tests on 61 crystals, our DFT code and VASP agreed within 0.05 eV on a centre and 1 point on a share nine times in ten, but another choice of orbitals often changes a share by 10 to 60% of itself, and typically moves a centre by 0.1 eV, or by 0.3 for an early metal's d and 0.7 for a metal's p."}, "notes": ["Our DFT code projects the states on free atoms' orbitals, made orthogonal by Löwdin's method, and our own script averages over energy, so counts and shares are approximate.", "A shell's centre is the mean energy of the middle 80% of its filled states, over all its element's atoms, and its marks are the means around their 10% and 90% points. Its count includes its share of the bonds, so a formally empty shell has one too.", "Energies are from the Fermi level, and states are counted down to −12 eV, or −17 for Eu 5d, Lu 5d and Po 6p. A shell may have gaps between its marks, so its centre is a mean and needn't be a level. Weight in a distant band can pull a mark far out, and the centre too.", "Densities of states are of both spins, and are converged to about 5%, except beside narrow peaks and in dips. Those at the Fermi level are averaged over about 0.1 eV, so beside a steep edge they take in its tail.", "The rest of the states lies in shells that aren't named, such as most elements' outer s, or in no orbital, as between the atoms. Most metals' empty p shells aren't projected on, so their neighbours' counts and shares take in part of that weight.", "The d shells of Eu and Lu are wide enough to take in part of the neighbours' states, so their weight in the filled states and at the Fermi level can be too high.", "r²SCAN puts Lu's filled 4f levels too high, so their centre is too shallow.", "The remaining notes are on the crystal's structure and ground state.", "Nearly all the compounds of Po from which the hull is built are copies of like elements' compounds, so a missing competing phase is likelier than usual.", "r²SCAN puts Eu's filled 4f levels too high, which narrows the gap of a compound of divalent Eu or closes it, and its volume can be 5% too small."], "caution": "Some of these results are doubtful; see the notes after them.", "values": {"filled_shells": {"Eu 5d": {"electrons_per_atom": 1.4, "centre_eV": -4.12, "lower_mark_eV": -13.3, "upper_mark_eV": -1.8}, "Eu 4f": {"electrons_per_atom": 7.0, "centre_eV": -0.22, "lower_mark_eV": -0.3, "upper_mark_eV": -0.2}, "Lu 5d": {"electrons_per_atom": 1.9, "centre_eV": -3.41, "lower_mark_eV": -10.9, "upper_mark_eV": -1.8}, "Lu 4f": {"electrons_per_atom": 14.0, "centre_eV": -6.1, "lower_mark_eV": -6.3, "upper_mark_eV": -5.9}, "Po 6p": {"electrons_per_atom": 4.5, "centre_eV": -2.86, "lower_mark_eV": -4.4, "upper_mark_eV": -1.6}}, "states_at_the_fermi_level_per_eV_per_atom": 0.055, "mean_states_per_eV_per_atom_in_ranges_from_the_fermi_level": {"−1.5 to 0 eV": 0.82, "−0.3 to 0 eV": 3.2, "0 to 0.3 eV": 0.029, "0 to 1.5 eV": 0.28}, "shares_at_the_fermi_level_percent": {"Eu 4f": 89, "Po 6p": 6, "Lu 5d": 3, "Eu 5d": 2, "the rest": 1}, "states_at_the_fermi_level_per_eV_per_atom_of_its_element": {"Eu 5d": 0.006, "Eu 4f": 0.34, "Lu 5d": 0.005, "Lu 4f": 0.0, "Po 6p": 0.005}}, "structure": {"cell": {"a": 7.58, "b": 4.433, "c": 7.963, "beta": 107.82}, "sites": [["Eu", "1a", 0, 0, 0], ["Lu", "1f", 0, 0.5, 0.5], ["Lu", "1g", 0.5, 0, 0.5], ["Po", "2m", 0.2497, 0, 0.734], ["Po", "2n", 0.2668, 0.5, 0.262]], "relaxed_in": "r²SCAN+rVV10", "starting_structure": "a guess, made by putting other elements into another crystal's structure, with its cell estimated from like compounds, by learned potentials and a fit to DFT's volumes"}, "ground_state": {"method": "r²SCAN+rVV10", "program": "our DFT code", "energy_above_hull_meV_per_atom": 18, "magnetic_order": "ferromagnetic", "kind_of_order_is_decided_in_this_method": false}, "notes_on_the_results": {"notes": ["Averaged over about 0.1 eV, the curve that gives the ranges' means has 0.184 at its own Fermi level, so the figures at the Fermi level depend much on how the states are smeared and sampled.", "Within 1.5 eV of the Fermi level the density of states, per eV and atom and averaged over about 0.1 eV, is highest (4.60) at −0.20 eV. It stays above half of that from −0.33 to −0.12 eV. Unaveraged, it is under 0.002, as in a gap or a very light band, from about −0.62 to −0.32 eV.", "These states are calculated without spin–orbit coupling, which would split Eu 4f, Lu 4f and Po 6p.", "The remaining notes are on the crystal's structure and ground state.", "The magnetic order is undecided, since the lowest states are too close to rank with confidence.", "The ground state's bands, in r²SCAN+rVV10, touch or overlap only slightly, and that functional can close a real gap.", "Spin–orbit coupling takes the ground state's density of states at the Fermi level from 0.05 to 0.10 per eV per atom.", "r²SCAN+rVV10 can choose the wrong magnetic order in a metal."]}, "run_times": {"this_property": ["Our DFT code, r²SCAN+rVV10 single point with density of states (7 atoms, 200 k-points, 1,215-point k-mesh for the density of states, spin-polarised): 2.1 min on 16 vCPUs (Intel Xeon)."]}}